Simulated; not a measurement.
{"material": "R-3m Bi₂Se₃(0001) on P2₁ HfZrO₄(001) [ferroelectric hafnia (100)]", "family": "junctions of semiconductors and insulators", "design": {"substrate": "HfZrO4 P2_1", "film": "Bi2Se3", "fit": 1}, "method": "One abrupt interface between two stoichiometric slabs in vacuum, at 0 K, with the film strained to the substrate. Indices are on the axes of each space group's standard setting. Each crystal was relaxed beforehand in r²SCAN+rVV10 in VASP. The learned potential PET-MAD ranked its faces and endings, and with D3 chose the arrangement, and but for magnetic metals and some other magnets set the film's thinning and inner displacements and each slab's far face, which DFT holds as they are. r²SCAN+rVV10 in our DFT code (PAW, 480 eV, dipole correction) relaxed up to 6 Å on each side of the interface, and the same atoms of each slab alone, for up to three pairs of endings. The values are those of the pair with the highest work of separation less the cost of its two cuts, which is the potential's less what the bare slabs gain in DFT. Band edges are those of the unstrained bulk crystals in HSE06, plus any spin–orbit shift, lined up by the atoms' potentials in each slab's middle, and followed to the interface along any field there. The spin–orbit shifts of Bi₂Se₃ are HSE06's own, on that build. They're how far the whole zone's edges move, against the mean potential, when the coupling is turned on. The spin–orbit shifts of HfZrO₄ are from r²SCAN in VASP.", "check_against_measurements": {"summary": "The valence offsets were compared with published measurements on 103 pairs, whatever face was measured, and the conduction offsets on 40, many of them derived from measured gaps. They were 0.91 and 0.93 eV off (root mean square). Half of the valence offsets were within 0.38 eV, but 19 missed by over 1 eV, and the worst by 3.9 eV. Sorted afterwards, those with a face that is said to be made neutral by a partly filled plane, or with a warning of a field, did no better than predicting no change, and those with a gap of over 6 eV were about 1.2 eV off. The work and the dipole are unchecked. About a fifth of the library was added after this comparison: most of its magnets, ordered alloys and semimetals, every crystal of over 24 atoms, and those with Pr, Nd or a noble gas.", "properties": {"valence offset": {"bar": "missed, with a mean error in a change of 0.92 eV, against a bar of 0.35 and 1.76 for predicting no change", "least_change_taken_as_resolved": "0.95 eV"}, "conduction offset": {"bar": "missed, with a mean error in a change of 0.70 eV, against a bar of 0.35 and 1.42 for predicting no change", "least_change_taken_as_resolved": "0.95 eV"}}}, "known_limit": "Our DFT code often warns that a k-mesh, which is shifted off Γ, lacks the crystal's symmetry. For 107 bulk crystals with that warning, the HSE06 gaps were within 0.1 eV of VASP's. Its effect on the slabs is untested.", "warnings": ["Under this face, HfZrO₄'s ordered cell has planes with unlike shares of Hf and Zr, where a random alloy's are alike. So its bare levels and the values belong to this ordering and ending, and needn't be the alloy's.", "HfZrO₄ is a small ordered cell, which stands for a crystal whose mixed atoms are usually disordered. Its gap and band edges may differ from a random one's by a few tenths of an eV.", "Nothing tests how far the two crystals would react in time, or whether this interface could be grown. Other faces, endings or oxygen contents can give very different values."], "caution": "Some of these results are doubtful; see the notes after them.", "substrate": {"formula": "HfZrO4", "space_group": "P2_1", "lattice_lengths_A": [5.039, 5.06, 5.247], "face": "(001)", "cells_in_the_ending": 1, "outer_planes_before_relaxing": "O, O at 0.5 Å, Zr at 1.1 Å, Zr at 1.4 Å (the cut goes through a plane of O₂, and leaves it partly filled, with O)", "on_the_relaxed_bare_face": "each element's outermost atom lies at a depth of 0.0 Å for O, 1.0 Å for Zr and 3.5 Å for Hf", "hse06_gap_eV": 5.7, "r2scan_rvv10_gap_without_spin_orbit_coupling_eV": 4.6, "spin_orbit_coupling_included": true, "bare_ionisation_energy_eV": 8.58, "bare_electron_affinity_eV": 2.87}, "film": {"formula": "Bi2Se3", "space_group": "R-3m", "lattice_lengths_A": [4.148, 4.148, 29.205], "face": "(0001)", "cells_in_the_ending": 1, "outer_planes_before_relaxing": "Se, Bi at 1.6 Å", "on_the_relaxed_bare_face": "each element's outermost atom lies at a depth of 0.0 Å for Se and 1.5 Å for Bi", "note": "The lattice lengths are the unstrained crystal's, and the bare levels the strained film's.", "hse06_gap_eV": null, "r2scan_rvv10_gap_without_spin_orbit_coupling_eV": 0.57, "spin_orbit_coupling_included": true, "bare_ionisation_energy_eV": null, "bare_electron_affinity_eV": null}, "fit": "5 cells of Bi₂Se₃(0001) on 3 of HfZrO₄(001), with [10-10] along [110], in 76.5 Å² and 219 atoms; the film is strained by +3.3% and −0.6% in the plane and −1.2% along its normal", "values": {"valence_offset_eV": null, "conduction_offset_eV": null, "work_of_separation_J_per_m2": 0.35, "shortest_distance_across_A": 3.02, "interface_dipole_eV": -0.56, "alignment": null}, "standard_errors": {}, "definitions": {"valence_offset_eV": "The film's valence edge less the substrate's.", "conduction_offset_eV": "The film's conduction edge less the substrate's.", "work_of_separation_J_per_m2": "The energy to part the interface into two relaxed slabs, with the film still strained.", "shortest_distance_across_A": "The shortest distance between an atom of the substrate and one of the film.", "interface_dipole_eV": "How far joining raises the film's levels against the substrate's, from where a common vacuum level puts them."}, "search": ["the learned potential PET-MAD, with D3's dispersion, relaxed 32 placings of 2 pairs of endings, and has a work of separation of 0.37 J/m² for this one", "HfZrO₄ ends, before relaxing and in one cell of its face, in O, O at 0.5 Å, Zr at 1.1 Å, Zr at 1.4 Å (the cut goes through a plane of O₂, and leaves it partly filled, with O)", "Bi₂Se₃ ends, before relaxing and in one cell of its face, in Se, Bi at 1.6 Å", "HfZrO₄'s indices are on its ordered cell's axes, and its (001) is the (100) face of its parent ferroelectric hafnia"], "other_endings": null, "bonding": "shortest distance across 3.02 Å (Se–O, the film's atom first); contacts within 1.17 times their covalent radii and 0.7 Å of both atoms' shortest: Se–Zr 1.3 per nm² at 3.22 Å", "structure": {"cell_A": [[5.039, 5.06, 0.0], [-10.079, 5.06, 0.0], [0.0, 0.0, 64.0]], "symbols": "O O Hf Hf O O O O Zr Zr O O O O Hf Hf O O O O Zr Zr O O O O Hf Hf O O O O Zr Zr O O O O Hf Hf O O O O Zr Zr O O O O Hf Hf O O O O Zr Zr O O O O Hf Hf O O O O Zr Zr O O O O Hf Hf O O O O Zr Zr O O O O Hf Hf O O O O Zr Zr O O O O Hf Hf O O O O Zr Zr O O O O Hf Hf O O O O Zr Zr O O O O Hf Hf O O O O Zr Zr O O O O Hf Hf O O O O Zr Zr O O Se Bi Se Bi Se Se Bi Se Bi Se Se Bi Se Bi Se Se Bi Se Bi Se Se Bi Se Bi Se Se Bi Se Bi Se Se Bi Se Bi Se Se Bi Se Bi Se Se Bi Se Bi Se Se Bi Se Bi Se Se Bi Se Bi Se Se Bi Se Bi Se Se Bi Se Bi Se Se Bi Se Bi Se Se Bi Se Bi Se", "substrate_atoms": 144, "positions_from_the_learned_potential_A": [[0.01, 6.28, 7.59], [-7.59, 3.9, 7.78], [-3.83, 7.56, 8.52], [-6.27, 5.09, 8.7], [-2.33, 6.63, 9.39], [-4.94, 8.83, 9.63], [-4.94, 6.31, 10.18], [-7.3, 4.21, 10.52], [-1.21, 7.57, 11.13], [-8.89, 5.07, 11.42], [-2.87, 6.83, 12.01], [-5.22, 3.79, 12.45], [-0.2, 6.32, 12.75], [-7.91, 4.34, 13.23], [-3.88, 7.58, 13.75], [-6.21, 5.05, 14.09], [-2.18, 6.87, 14.61], [-4.84, 8.84, 15.13], [-4.85, 6.31, 15.3], [-7.18, 4.36, 15.85], [-1.18, 7.57, 16.38], [-8.9, 5.04, 16.71], [-2.9, 6.89, 17.24], [-5.24, 3.78, 17.78], [-0.21, 6.31, 17.95], [-7.91, 4.34, 18.48], [-3.88, 7.58, 19.0], [-6.21, 5.05, 19.33], [-2.18, 6.87, 19.86], [-4.84, 8.84, 20.38], [-4.85, 6.31, 20.55], [-7.18, 4.36, 21.09], [-1.18, 7.57, 21.62], [-8.9, 5.04, 21.95], [-2.9, 6.89, 22.49], [-5.23, 3.79, 22.98], [-0.19, 6.32, 23.29], [-7.87, 4.29, 23.7], [-3.85, 7.62, 24.26], [-6.23, 5.05, 24.6], [-2.31, 6.72, 25.17], [-4.94, 8.82, 25.53], [-4.97, 6.27, 26.1], [-7.35, 4.13, 26.3], [-1.28, 7.59, 26.98], [-8.87, 5.02, 27.19], [-2.6, 6.46, 27.94], [-5.08, 3.66, 28.13], [-5.03, 6.28, 7.59], [2.49, 3.9, 7.78], [1.21, 2.5, 8.52], [3.81, 5.09, 8.7], [-7.37, 6.63, 9.39], [0.1, 3.77, 9.63], [0.1, 1.25, 10.18], [2.78, 4.21, 10.52], [-6.25, 7.57, 11.13], [1.19, 5.07, 11.42], [-7.91, 6.83, 12.01], [-5.22, 8.85, 12.45], [-5.24, 6.32, 12.75], [2.17, 4.34, 13.23], [1.16, 2.52, 13.75], [3.87, 5.05, 14.09], [-7.22, 6.87, 14.61], [0.2, 3.78, 15.13], [0.19, 1.25, 15.3], [2.89, 4.36, 15.85], [-6.22, 7.57, 16.38], [1.18, 5.04, 16.71], [-7.94, 6.89, 17.24], [-5.24, 8.84, 17.78], [-5.25, 6.31, 17.95], [2.17, 4.34, 18.48], [1.16, 2.52, 19.0], [3.87, 5.05, 19.33], [-7.22, 6.87, 19.86], [0.2, 3.78, 20.38], [0.19, 1.25, 20.55], [2.9, 4.36, 21.09], [-6.22, 7.57, 21.62], [1.18, 5.04, 21.95], [-7.94, 6.89, 22.49], [-5.22, 8.86, 22.98], [-5.22, 6.32, 23.3], [2.21, 4.28, 23.71], [1.18, 2.55, 24.27], [3.84, 5.05, 24.6], [-7.33, 6.73, 25.2], [0.1, 3.77, 25.53], [0.09, 1.22, 26.05], [2.74, 4.15, 26.33], [-6.28, 7.62, 27.01], [1.22, 5.08, 27.19], [-7.62, 6.45, 27.94], [-5.03, 8.8, 28.13], [0.01, 1.22, 7.59], [-2.55, 3.9, 7.78], [-3.83, 2.5, 8.52], [-1.23, 5.09, 8.7], [-2.33, 1.57, 9.39], [-4.94, 3.77, 9.63], [0.1, 6.31, 10.18], [-2.26, 4.21, 10.52], [-1.21, 2.51, 11.13], [-3.85, 5.07, 11.42], [-2.87, 1.77, 12.01], [-0.18, 3.79, 12.45], [-0.2, 1.26, 12.75], [-2.87, 4.34, 13.23], [-3.88, 2.52, 13.75], [-1.17, 5.05, 14.09], [-2.18, 1.8, 14.61], [-4.84, 3.78, 15.13], [0.19, 6.31, 15.3], [-2.15, 4.36, 15.85], [-1.18, 2.51, 16.38], [-3.86, 5.04, 16.71], [-2.9, 1.83, 17.24], [-0.2, 3.78, 17.78], [-0.21, 1.25, 17.95], [-2.87, 4.34, 18.48], [-3.88, 2.52, 19.0], [-1.17, 5.05, 19.33], [-2.18, 1.8, 19.86], [-4.84, 3.78, 20.38], [0.19, 6.31, 20.55], [-2.14, 4.36, 21.09], [-1.18, 2.51, 21.62], [-3.86, 5.04, 21.95], [-2.9, 1.83, 22.49], [-0.18, 3.79, 22.98], [-0.19, 1.26, 23.3], [-2.83, 4.27, 23.71], [-3.86, 2.54, 24.27], [-1.2, 5.04, 24.59], [-2.3, 1.66, 25.2], [-4.92, 3.78, 25.54], [0.08, 6.29, 26.03], [-2.3, 4.15, 26.35], [-1.2, 2.58, 27.0], [-3.87, 4.98, 27.23], [-2.55, 1.43, 27.95], [0.05, 3.76, 28.12], [-6.17, 5.56, 56.41], [-4.47, 7.26, 54.9], [-6.8, 7.97, 52.98], [-5.09, 9.69, 51.09], [-4.41, 7.34, 49.56], [-6.79, 7.97, 46.83], [-5.1, 9.67, 45.3], [-4.42, 7.32, 43.39], [-6.77, 8.0, 41.48], [-5.08, 9.71, 39.95], [-4.44, 7.3, 37.22], [-6.78, 7.99, 35.69], [-5.09, 9.69, 33.82], [-4.36, 7.45, 31.88], [-6.77, 8.1, 30.45], [-3.14, 2.52, 56.41], [-1.44, 4.23, 54.9], [-3.78, 4.93, 52.98], [-2.07, 6.65, 51.09], [-1.38, 4.31, 49.56], [-3.77, 4.94, 46.83], [-2.08, 6.64, 45.3], [-1.4, 4.29, 43.39], [-3.75, 4.97, 41.48], [-2.05, 6.67, 39.95], [-1.42, 4.26, 37.22], [-3.76, 4.95, 35.69], [-2.04, 6.66, 33.77], [-1.29, 4.35, 31.88], [-3.66, 5.08, 30.43], [-2.13, 6.57, 56.41], [-5.48, 3.22, 54.9], [-7.81, 3.92, 52.98], [-6.1, 5.64, 51.09], [-5.41, 3.3, 49.56], [-7.8, 3.92, 46.83], [-6.11, 5.63, 45.3], [-5.43, 3.27, 43.39], [-7.78, 3.95, 41.48], [-6.09, 5.66, 39.95], [-5.45, 3.25, 37.22], [-7.79, 3.94, 35.69], [-6.05, 5.65, 33.81], [-5.36, 3.36, 31.86], [-7.71, 4.06, 30.37], [-5.16, 9.61, 56.41], [-8.5, 6.25, 54.9], [-0.75, 1.9, 52.98], [0.95, 3.62, 51.09], [-8.44, 6.33, 49.56], [-0.75, 1.9, 46.83], [0.95, 3.6, 45.3], [-8.46, 6.31, 43.39], [-0.72, 1.93, 41.48], [0.97, 3.63, 39.95], [-8.47, 6.29, 37.22], [-0.73, 1.92, 35.69], [0.95, 3.64, 33.82], [-8.38, 6.38, 31.93], [-0.62, 1.92, 30.42], [0.89, 3.54, 56.41], [2.59, 5.24, 54.9], [0.26, 5.95, 52.98], [-3.08, 2.6, 51.09], [2.65, 5.32, 49.56], [0.26, 5.95, 46.83], [-3.09, 2.59, 45.3], [2.63, 5.3, 43.39], [0.28, 5.98, 41.48], [-3.06, 2.62, 39.95], [2.61, 5.27, 37.22], [0.27, 5.96, 35.69], [-3.06, 2.65, 33.8], [2.7, 5.38, 31.92], [0.36, 6.07, 30.37]], "relaxed_positions_A": [[0.01, 6.28, 7.59], [-7.59, 3.9, 7.78], [-3.83, 7.56, 8.52], [-6.27, 5.09, 8.7], [-2.33, 6.63, 9.39], [-4.94, 8.83, 9.63], [-4.94, 6.31, 10.18], [-7.3, 4.21, 10.52], [-1.21, 7.57, 11.13], [-8.89, 5.07, 11.42], [-2.87, 6.83, 12.01], [-5.22, 3.79, 12.45], [-0.2, 6.32, 12.75], [-7.91, 4.34, 13.23], [-3.88, 7.58, 13.75], [-6.21, 5.05, 14.09], [-2.18, 6.87, 14.61], [-4.84, 8.84, 15.13], [-4.85, 6.31, 15.3], [-7.18, 4.36, 15.85], [-1.18, 7.57, 16.38], [-8.9, 5.04, 16.71], [-2.9, 6.89, 17.24], [-5.24, 3.78, 17.78], [-0.21, 6.31, 17.95], [-7.91, 4.34, 18.48], [-3.88, 7.58, 19.0], [-6.21, 5.05, 19.33], [-2.18, 6.87, 19.86], [-4.84, 8.84, 20.38], [-4.85, 6.31, 20.55], [-7.18, 4.36, 21.09], [-1.18, 7.57, 21.62], [-8.9, 5.04, 21.95], [-2.9, 6.89, 22.49], [-5.23, 3.79, 22.98], [-0.19, 6.31, 23.28], [-7.88, 4.29, 23.7], [-3.85, 7.61, 24.27], [-6.23, 5.05, 24.6], [-2.29, 6.73, 25.16], [-4.93, 8.82, 25.52], [-4.96, 6.27, 26.1], [-7.33, 4.14, 26.29], [-1.25, 7.6, 26.98], [-8.86, 5.01, 27.18], [-2.59, 6.48, 27.91], [-5.06, 3.67, 28.12], [-5.03, 6.28, 7.59], [2.49, 3.9, 7.78], [1.21, 2.5, 8.52], [3.81, 5.09, 8.7], [-7.37, 6.63, 9.39], [0.1, 3.77, 9.63], [0.1, 1.25, 10.18], [2.78, 4.21, 10.52], [-6.25, 7.57, 11.13], [1.19, 5.07, 11.42], [-7.91, 6.83, 12.01], [-5.22, 8.85, 12.45], [-5.24, 6.32, 12.75], [2.17, 4.34, 13.23], [1.16, 2.52, 13.75], [3.87, 5.05, 14.09], [-7.22, 6.87, 14.61], [0.2, 3.78, 15.13], [0.19, 1.25, 15.3], [2.89, 4.36, 15.85], [-6.22, 7.57, 16.38], [1.18, 5.04, 16.71], [-7.94, 6.89, 17.24], [-5.24, 8.84, 17.78], [-5.25, 6.31, 17.95], [2.17, 4.34, 18.48], [1.16, 2.52, 19.0], [3.87, 5.05, 19.33], [-7.22, 6.87, 19.86], [0.2, 3.78, 20.38], [0.19, 1.25, 20.55], [2.9, 4.36, 21.09], [-6.22, 7.57, 21.62], [1.18, 5.04, 21.95], [-7.94, 6.89, 22.49], [-5.23, 8.85, 22.97], [-5.22, 6.31, 23.3], [2.2, 4.29, 23.71], [1.18, 2.54, 24.27], [3.84, 5.05, 24.6], [-7.32, 6.74, 25.18], [0.12, 3.77, 25.52], [0.1, 1.23, 26.04], [2.75, 4.16, 26.32], [-6.28, 7.62, 27.0], [1.23, 5.08, 27.19], [-7.62, 6.45, 27.92], [-5.01, 8.79, 28.11], [0.01, 1.22, 7.59], [-2.55, 3.9, 7.78], [-3.83, 2.5, 8.52], [-1.23, 5.09, 8.7], [-2.33, 1.57, 9.39], [-4.94, 3.77, 9.63], [0.1, 6.31, 10.18], [-2.26, 4.21, 10.52], [-1.21, 2.51, 11.13], [-3.85, 5.07, 11.42], [-2.87, 1.77, 12.01], [-0.18, 3.79, 12.45], [-0.2, 1.26, 12.75], [-2.87, 4.34, 13.23], [-3.88, 2.52, 13.75], [-1.17, 5.05, 14.09], [-2.18, 1.8, 14.61], [-4.84, 3.78, 15.13], [0.19, 6.31, 15.3], [-2.15, 4.36, 15.85], [-1.18, 2.51, 16.38], [-3.86, 5.04, 16.71], [-2.9, 1.83, 17.24], [-0.2, 3.78, 17.78], [-0.21, 1.25, 17.95], [-2.87, 4.34, 18.48], [-3.88, 2.52, 19.0], [-1.17, 5.05, 19.33], [-2.18, 1.8, 19.86], [-4.84, 3.78, 20.38], [0.19, 6.31, 20.55], [-2.14, 4.36, 21.09], [-1.18, 2.51, 21.62], [-3.86, 5.04, 21.95], [-2.9, 1.83, 22.49], [-0.19, 3.79, 22.97], [-0.19, 1.25, 23.29], [-2.84, 4.28, 23.7], [-3.86, 2.54, 24.27], [-1.2, 5.04, 24.59], [-2.29, 1.68, 25.18], [-4.9, 3.78, 25.53], [0.09, 6.29, 26.02], [-2.29, 4.16, 26.34], [-1.19, 2.59, 27.0], [-3.85, 4.99, 27.23], [-2.55, 1.45, 27.92], [0.06, 3.77, 28.11], [-6.16, 5.56, 56.47], [-4.47, 7.26, 54.97], [-6.8, 7.97, 53.05], [-5.09, 9.69, 51.16], [-4.4, 7.34, 49.63], [-6.79, 7.97, 46.9], [-5.1, 9.67, 45.37], [-4.42, 7.32, 43.46], [-6.77, 8.0, 41.54], [-5.08, 9.7, 40.01], [-4.44, 7.3, 37.29], [-6.78, 7.99, 35.76], [-5.08, 9.69, 33.86], [-4.35, 7.44, 31.93], [-6.76, 8.11, 30.48], [-3.14, 2.52, 56.47], [-1.44, 4.23, 54.97], [-3.77, 4.93, 53.05], [-2.07, 6.65, 51.16], [-1.38, 4.31, 49.63], [-3.77, 4.94, 46.9], [-2.08, 6.64, 45.37], [-1.4, 4.28, 43.46], [-3.75, 4.96, 41.54], [-2.05, 6.67, 40.01], [-1.42, 4.26, 37.29], [-3.76, 4.95, 35.76], [-2.04, 6.67, 33.81], [-1.29, 4.36, 31.92], [-3.65, 5.08, 30.44], [-2.13, 6.57, 56.47], [-5.47, 3.22, 54.97], [-7.81, 3.92, 53.05], [-6.1, 5.64, 51.16], [-5.41, 3.3, 49.63], [-7.8, 3.92, 46.9], [-6.11, 5.62, 45.37], [-5.43, 3.27, 43.46], [-7.78, 3.95, 41.54], [-6.08, 5.66, 40.01], [-5.45, 3.25, 37.29], [-7.79, 3.94, 35.76], [-6.04, 5.66, 33.84], [-5.36, 3.36, 31.88], [-7.71, 4.07, 30.39], [-5.16, 9.61, 56.47], [-8.5, 6.25, 54.97], [-0.75, 1.9, 53.05], [0.96, 3.62, 51.16], [-8.44, 6.33, 49.63], [-0.74, 1.9, 46.9], [0.95, 3.6, 45.37], [-8.45, 6.31, 43.46], [-0.72, 1.93, 41.54], [0.97, 3.63, 40.01], [-8.47, 6.29, 37.29], [-0.73, 1.91, 35.76], [0.95, 3.64, 33.86], [-8.38, 6.38, 31.96], [-0.62, 1.93, 30.45], [0.89, 3.53, 56.47], [2.59, 5.24, 54.97], [0.26, 5.94, 53.05], [-3.08, 2.6, 51.16], [2.65, 5.32, 49.63], [0.26, 5.95, 46.9], [-3.08, 2.59, 45.37], [2.63, 5.3, 43.46], [0.28, 5.98, 41.54], [-3.06, 2.62, 40.01], [2.62, 5.27, 37.29], [0.28, 5.96, 35.76], [-3.06, 2.66, 33.84], [2.7, 5.38, 31.96], [0.36, 6.07, 30.39]], "largest_force_eV_per_A": 0.059}, "notes_on_the_results": {"warnings": ["HfZrO₄'s bare levels, and so the dipole, are those of its partly filled plane, and may be far from a real surface's. So may the line-up, where the crystals hardly bond.", "Over the whole zone, and with spin–orbit coupling, HSE06 leaves Bi₂Se₃ next to no gap, so it has no band edges to line up."], "why_null": "Values of hse06_gap_eV, bare_ionisation_energy_eV, bare_electron_affinity_eV, valence_offset_eV, conduction_offset_eV, alignment and other_endings that aren't known to be sound are left out."}, "run_times": ["structure search with the learned potential PET-MAD and D3 (219 atoms): 658 s on 16 vCPUs (Intel Xeon).", "r²SCAN+rVV10 potentials and edges of a bulk crystal in our DFT code, 2 runs (5 to 12 atoms): 9 to 10 s each on 16 vCPUs (AMD EPYC, Intel Xeon).", "HSE06 band edges of a bulk crystal in our DFT code, 2 runs (5 to 12 atoms): 9 to 15 s each on 16 vCPUs (AMD EPYC, Intel Xeon).", "r²SCAN+rVV10 relaxation of a slab in our DFT code, 5 runs (75 to 219 atoms): 60 to 2,169 s each on 16 vCPUs (AMD EPYC, Intel Xeon).", "r²SCAN+rVV10 single point of a slab in our DFT code, 5 runs (75 to 219 atoms): 52 to 548 s each on 16 vCPUs (AMD EPYC).", "HSE06 band edges of HfZrO₄, at listed points and over the zone, in our DFT code (12 atoms): 19 s on 16 vCPUs (AMD EPYC).", "HSE06 band edges of Bi₂Se₃, at listed points and over the zone, in our DFT code (5 atoms): 15 s on 16 vCPUs (AMD EPYC).", "HSE06 band edges of Bi₂Se₃ over the zone, without and with spin–orbit coupling, each started from r²SCAN, in our DFT code (5 atoms): 351 s on 16 vCPUs (Intel Xeon)."]}